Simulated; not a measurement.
{"series": "Thermal ALD on θ-CuAl₂(101) with AlH3(N(CH3)3)", "what_changes": "the metal's precursor", "about": "These values are gathered from the members' own records, and the series may have further members that aren't given here. A pair of members is compared in the methods that have both. The methods disagree on it if two put it in opposite orders, each by more than any stated margin, and it's otherwise too close to tell if one is within that margin. Signs are counted likewise. A percentage is null where the mean size is within the margin. Agreement between methods doesn't show that they're right.", "quantities": [{"quantity": "the lowest temperature at which the film grows, limited or not, in K", "methods_and_checks": ["Our own mean-field simulations of thermal ALD on one face of the film, every 25 °C from 50 to 650 °C, with rate constants from plane-wave DFT: rev-vdW-DF2's structures and vibrations, and each functional's single points. Doses are 10 Pa of the precursor for 2 s and 100 Pa of each co-reactant for 10 s. optB88-vdW is close kin to rev-vdW-DF2, and RPBE has no dispersion, which can give a molecule a false barrier to landing. The model has only the film's own surface and buries free carbon only where a quantity says so, so it can miss the decomposition that ends a real window. It assumes that by-products never return, so that an uphill cycle can run, that a dose of Si or B limits itself, and that just one layer of a compound film can react in a cycle, and mixes freely. It also assumes that H and a co-reactant's own species don't crowd the precursor's, though in DFT's layers they do. Many windows rest on that, so a note gives rev-vdW-DF2's value with shared crowding where it differs. Each cycle has its own list of steps, whose choice can change a carbon-bearing precursor's growth hundreds of times, and decide whether there is any. A full layer can jam, since a step's products need their whole size in it, which can give a false lack of growth. Growth can be very sensitive to those sizes: making one residue 7% smaller cut one cycle's a hundredfold, and giving fragments that differ only in H their own sizes, in place of one, moved some onsets by over 200 K, in several functionals alike. Growth counts as the film's where it's near its composition, the precursor doesn't go on depositing with its residues, and no one foreign solid stays favoured, with over one atom a nm² of its foreign elements on the face, through all the doses (in unlimited growth, the precursor's) of the last cycle, or of most of the last ones where they swing. One usually is after some dose, so a real film may be impure. Growth doesn't count as self-limited where a longer dose of the precursor, or of a co-reactant with Al or Zn, was found to raise the deposit steeply, to several layers. All four functionals put every checked deposition from a halide, a carbonyl or RuO4 too far uphill, by about half of its enthalpy's mean size, so a lack of growth, or etching, may be false even where they agree. This model missed our pass mark against published processes (70% of each outcome right, and temperatures within 50 K, better than guessing their median and 75% in order). So did an earlier version, whose cases guided its changes. It ran at its own doses, on flat faces, and is fitted to no case, but wasn't built blind to any. Growth counted, self-limited or not, at any temperature that the paper tried, unless one foreign solid stayed favoured. The figures are rev-vdW-DF2's. Its new cases are too few for a pass. Of 6 processes that grew the metal, it grew it in 3, but all of those are just old cases with one more dose. In 6 that grew an oxide or a nitride, it grew no metal, but nothing else either. For 7 precursors, its temperatures of decomposition were a mean 219 K from the published ones (42% of the absolute temperature; +162 K with its sign), or 120 K (23%; +40 K) if their carbon can become graphite, against 85 K for guessing their median. Many of the published ones are only upper bounds, and one is disputed. On the old cases, which are no test of the changes, it grew the metal in 19 of the 24 that did (RPBE in 4, and rev-vdW-DF2 in 2 if every adsorbate crowds every other), and wrongly in 3 of the 11 that didn't. It was off by 78 K (16%; +58 K) in 18 lowest reported temperatures of growth, against 47 K for guessing, and by 267 K (50%; +255 K) in 8 of decomposition, or 126 K (24%; +37 K) with graphite, against 86 K. Temperatures outside 50 to 650 °C count as those ends, and without graphite 9 of the 15 precursors didn't decompose below 650 °C. Most of the processes that grew the metal burn the ligands of Ru, Rh or Ir, and none confirms the model's growth from a chloride, or of a silicide or an aluminide. The model also missed our pass mark on published processes for Co, Cu, Ni, Pt, W and four nitrides, with no silicide or aluminide among them. They were listed beforehand, but the model was then changed after runs on closely related cycles, and a few weren't calculated. In rev-vdW-DF2 it grew the metal in 13 of 15 that did (7 if every adsorbate crowds every other, and 4 in RPBE), though two of those were only a Cu precursor's own decomposition. The count stayed at 13 until more of nitrogen's steps were added, which made it 14, but that came after these results had been seen, so the gain is no test. It grew the metal in just 2 of 12 more that had been set aside as poorer tests. It grew a conducting nitride in 2 of 10 that did, and only from 450 °C. Of 28 that gave an oxide, another nitride or nothing, it wrongly grew the conductor in 11 (4 with that crowding), and nothing in 14. With O₂ or O₃ as the only co-reactant, all 12 processes of Co, Cu, Ni and W really gave oxides, but it gave the metal in 7. It was off by a mean 122 K (23% of the absolute temperature; +89 K with its sign) in 11 lowest reported temperatures of growth, most of all on the nitrides, against 79 K for guessing their median. In 11 temperatures of decomposition, many only bounds and none on Cu or Ni, it was off by 264 K (51%; +264 K), or 135 K (26%; +84 K) with graphite, against 66 K. Those figures count as 650 °C the 2 that didn't grow below that, and the 7 that didn't decompose (1 with graphite)."], "members": [{"member": "Cu(P(CH3)3)(acac)", "note": "None up to 923 K in rev-vdW-DF2, r²SCAN+rVV10, optB88-vdW and RPBE. The cycles already deposit from 323 K in optB88-vdW (solid Al2O3), and only the favouring of that solid keeps this from counting. How much of it would form wasn't calculated. Any metal from the precursor by itself grows at this compound face's rates, though it would soon cover the face, so such growth may be false. As the precursor lands, a ligand already lets go of much of its hold on the metal, so its binding includes that, and its first barriers aren't those of the whole molecule. Whether a search finds such a form is partly chance, and can make similar precursors' binding differ by over 2 eV. The precursor's carbon has no sink in the model's main runs, so any that stays shuts the face, and limits the growth by assumption. A lack of deposition by the precursor alone, or a window's upper end, is therefore no sign that it's stable. In the other limit, if its carbon can also become graphite with no barrier, which may be too easy, the precursor alone still stops up to 650 °C in rev-vdW-DF2. Other residues, or fragments that don't reach bare C, can still shut the face, so that is no sign of stability either. Near or below the simulated amounts of O*, DFT's layers rebuild the face or react, so their saturation is unsure, and a real face may go on reacting."}, {"member": "Cu(P(CH3)3)Cp", "note": "None up to 923 K in rev-vdW-DF2 and r²SCAN+rVV10. As the precursor lands, a ligand already lets go of much of its hold on the metal, so its binding includes that, and its first barriers aren't those of the whole molecule. Whether a search finds such a form is partly chance, and can make similar precursors' binding differ by over 2 eV. The precursor's carbon has no sink in the model's main runs, so any that stays shuts the face, and limits the growth by assumption. A lack of deposition by the precursor alone, or a window's upper end, is therefore no sign that it's stable. In the other limit, if its carbon can also become graphite with no barrier, which may be too easy, the precursor alone first goes on depositing at 350 °C in rev-vdW-DF2. Only bare C atoms and chains become graphite, so any other fragments can jam the face, and delay that by over 100 K. In rev-vdW-DF2 at 50 to 400 °C a dose converts or removes nearly all of the main solid in the one layer within reach, so with a deeper reach it might go on. Near or below the simulated amounts of Cu*, DFT's layers rebuild the face or react, so their saturation is unsure, and a real face may go on reacting.", "optB88-vdW": 348.0, "RPBE": 348.0}, {"member": "Cu(acac)2", "note": "None up to 923 K in rev-vdW-DF2, r²SCAN+rVV10, optB88-vdW and RPBE. Any metal from the precursor by itself grows at this compound face's rates, though it would soon cover the face, so such growth may be false. As the precursor lands, a ligand already lets go of much of its hold on the metal, so its binding includes that, and its first barriers aren't those of the whole molecule. Whether a search finds such a form is partly chance, and can make similar precursors' binding differ by over 2 eV. The precursor's carbon has no sink in the model's main runs, so any that stays shuts the face, and limits the growth by assumption. A lack of deposition by the precursor alone, or a window's upper end, is therefore no sign that it's stable. In the other limit, if its carbon can also become graphite with no barrier, which may be too easy, the precursor alone still stops up to 650 °C in rev-vdW-DF2. Other residues, or fragments that don't reach bare C, can still shut the face, so that is no sign of stability either. Near or below the simulated amounts of O*, DFT's layers rebuild the face or react, so their saturation is unsure, and a real face may go on reacting."}, {"member": "Cu(dmap)2", "note": "None up to 923 K in rev-vdW-DF2, r²SCAN+rVV10, optB88-vdW and RPBE. As the precursor lands, a ligand already lets go of much of its hold on the metal, so its binding includes that, and its first barriers aren't those of the whole molecule. Whether a search finds such a form is partly chance, and can make similar precursors' binding differ by over 2 eV. The precursor's carbon has no sink in the model's main runs, so any that stays shuts the face, and limits the growth by assumption. A lack of deposition by the precursor alone, or a window's upper end, is therefore no sign that it's stable. In the other limit, if its carbon can also become graphite with no barrier, which may be too easy, the precursor alone still stops up to 650 °C in rev-vdW-DF2. Other residues, or fragments that don't reach bare C, can still shut the face, so that is no sign of stability either. No calculated solid limits how fast AlH3 can leave, so that volatility is assumed. At 125 to 150 °C in rev-vdW-DF2; 175 °C in optB88-vdW; 50 °C in RPBE the cycles don't settle, but swing, and their mean is given. Such swings need the model's uniform layer, and may not be real. Near or below the simulated amounts of Cu*, dmap* and O*, DFT's layers rebuild the face or react, so their saturation is unsure, and a real face may go on reacting."}, {"member": "Cu(hfac)(cod)", "note": "None up to 923 K in rev-vdW-DF2, r²SCAN+rVV10, optB88-vdW and RPBE. As the precursor lands, a ligand already lets go of much of its hold on the metal, so its binding includes that, and its first barriers aren't those of the whole molecule. Whether a search finds such a form is partly chance, and can make similar precursors' binding differ by over 2 eV. The precursor's carbon has no sink in the model's main runs, so any that stays shuts the face, and limits the growth by assumption. A lack of deposition by the precursor alone, or a window's upper end, is therefore no sign that it's stable. In the other limit, if its carbon can also become graphite with no barrier, which may be too easy, the precursor alone still stops up to 650 °C in rev-vdW-DF2. Other residues, or fragments that don't reach bare C, can still shut the face, so that is no sign of stability either. No calculated solid limits how fast AlH3 can leave, so that volatility is assumed. In r²SCAN+rVV10 the equations couldn't be integrated at some temperatures up to 400 °C, which count as giving no growth. Near or below the simulated amounts of F* and O*, DFT's layers rebuild the face or react, so their saturation is unsure, and a real face may go on reacting."}, {"member": "Cu(hfac)(vtms)", "note": "None up to 923 K in rev-vdW-DF2, r²SCAN+rVV10, optB88-vdW and RPBE. As the precursor lands, a ligand already lets go of much of its hold on the metal, so its binding includes that, and its first barriers aren't those of the whole molecule. Whether a search finds such a form is partly chance, and can make similar precursors' binding differ by over 2 eV. The precursor's carbon has no sink in the model's main runs, so any that stays shuts the face, and limits the growth by assumption. A lack of deposition by the precursor alone, or a window's upper end, is therefore no sign that it's stable. In the other limit, if its carbon can also become graphite with no barrier, which may be too easy, the precursor alone still stops up to 650 °C in rev-vdW-DF2. Other residues, or fragments that don't reach bare C, can still shut the face, so that is no sign of stability either. No calculated solid limits how fast AlH3 can leave, so that volatility is assumed. In r²SCAN+rVV10 the equations couldn't be integrated at some temperatures up to 400 °C, which count as giving no growth. Near or below the simulated amounts of F* and O*, DFT's layers rebuild the face or react, so their saturation is unsure, and a real face may go on reacting."}, {"member": "Cu(hfac)2", "note": "None up to 923 K in rev-vdW-DF2, r²SCAN+rVV10, optB88-vdW and RPBE. As the precursor lands, a ligand already lets go of much of its hold on the metal, so its binding includes that, and its first barriers aren't those of the whole molecule. Whether a search finds such a form is partly chance, and can make similar precursors' binding differ by over 2 eV. The precursor's carbon has no sink in the model's main runs, so any that stays shuts the face, and limits the growth by assumption. A lack of deposition by the precursor alone, or a window's upper end, is therefore no sign that it's stable. In the other limit, if its carbon can also become graphite with no barrier, which may be too easy, the precursor alone still stops up to 650 °C in rev-vdW-DF2. Other residues, or fragments that don't reach bare C, can still shut the face, so that is no sign of stability either. In r²SCAN+rVV10 the equations couldn't be integrated at some temperatures up to 400 °C, which count as giving no growth. Near or below the simulated amounts of F* and O*, DFT's layers rebuild the face or react, so their saturation is unsure, and a real face may go on reacting."}, {"member": "[Cu(Me-amd)]2", "note": "None up to 923 K in rev-vdW-DF2, r²SCAN+rVV10 and optB88-vdW. Any metal from the precursor by itself grows at this compound face's rates, though it would soon cover the face, so such growth may be false. As the precursor lands, a ligand already lets go of much of its hold on the metal, so its binding includes that, and its first barriers aren't those of the whole molecule. Whether a search finds such a form is partly chance, and can make similar precursors' binding differ by over 2 eV. The precursor's carbon has no sink in the model's main runs, so any that stays shuts the face, and limits the growth by assumption. A lack of deposition by the precursor alone, or a window's upper end, is therefore no sign that it's stable. In the other limit, if its carbon can also become graphite with no barrier, which may be too easy, the precursor alone first goes on depositing at 400 °C in rev-vdW-DF2. Only bare C atoms and chains become graphite, so any other fragments can jam the face, and delay that by over 100 K. At 375 to 400 °C in RPBE the cycles don't settle, but swing, and their mean is given. Such swings need the model's uniform layer, and may not be real. In rev-vdW-DF2 at 50 to 125 and 275 to 400 °C a dose converts or removes nearly all of the main solid in the one layer within reach, so with a deeper reach it might go on. Near or below the simulated amounts of Cu*, Me-amd*, C* and N*, DFT's layers rebuild the face or react, so their saturation is unsure, and a real face may go on reacting.", "RPBE": 373.0}, {"member": "[Cu(iPr-amd)]2", "note": "None up to 923 K in rev-vdW-DF2, r²SCAN+rVV10 and optB88-vdW. The cycles already deposit from 873 K in optB88-vdW (solid AlN), and only the favouring of that solid keeps this from counting. How much of it would form wasn't calculated. Any metal from the precursor by itself grows at this compound face's rates, though it would soon cover the face, so such growth may be false. As the precursor lands, a ligand already lets go of much of its hold on the metal, so its binding includes that, and its first barriers aren't those of the whole molecule. Whether a search finds such a form is partly chance, and can make similar precursors' binding differ by over 2 eV. The precursor's carbon has no sink in the model's main runs, so any that stays shuts the face, and limits the growth by assumption. A lack of deposition by the precursor alone, or a window's upper end, is therefore no sign that it's stable. In the other limit, if its carbon can also become graphite with no barrier, which may be too easy, the precursor alone first goes on depositing at 400 °C in rev-vdW-DF2. Only bare C atoms and chains become graphite, so any other fragments can jam the face, and delay that by over 100 K. In rev-vdW-DF2 at 50 to 300 and 400 °C a dose converts or removes nearly all of the main solid in the one layer within reach, so with a deeper reach it might go on. Near or below the simulated amounts of Cu*, iPr-amd*, C* and N*, DFT's layers rebuild the face or react, so their saturation is unsure, and a real face may go on reacting.", "RPBE": 373.0}, {"member": "[CuCl]3", "note": "None up to 923 K in rev-vdW-DF2 and r²SCAN+rVV10. For this halide the functionals may err downhill. rev-vdW-DF2's enthalpy of 1/4 [CuCl]4(g) → Cu(s) + 1/2 Cl2(g) at 25 °C is 0.72 eV, 28% under ωB97M-V's 1.00 (which uses the metal's measured sublimation), and optB88-vdW's is near it. So their growth, above all by the precursor alone, may be false or begin too cold. Any metal from the precursor by itself grows at this compound face's rates, though it would soon cover the face, so such growth may be false. No calculated solid limits how fast AlHCl2 can leave, so that volatility is assumed. AlCl3 leaves as fast as its vapour pressure in the model allows at 50 °C in rev-vdW-DF2; 50 to 100 °C in r²SCAN+rVV10; 50 to 100 °C in optB88-vdW. That rate is an upper bound, and the pressure can be several powers of ten off, so any etching, onset or end of growth there is unsure. In rev-vdW-DF2 CuCl's dose is over 10,000 times its vapour pressure at 50 °C, so it would probably just condense there. The model doesn't let it, so any growth there may be false. In rev-vdW-DF2 at 50 to 400 °C a dose converts or removes nearly all of the main solid in the one layer within reach, so with a deeper reach it might go on. Near or below the simulated amounts of Cu* and Cl*, DFT's layers rebuild the face or react, so their saturation is unsure, and a real face may go on reacting.", "optB88-vdW": 348.0, "RPBE": 373.0}, {"member": "[CuI]3", "note": "None up to 923 K in rev-vdW-DF2, r²SCAN+rVV10 and optB88-vdW. With shared crowding, 823 K. The cycles already deposit from 323 K in r²SCAN+rVV10 (solid CuI) and 348 K in optB88-vdW (solid CuI), and only the favouring of that solid keeps this from counting. How much of it would form wasn't calculated. For this halide the functionals may err downhill. rev-vdW-DF2's enthalpy of 1/4 [CuI]4(g) → Cu(s) + 1/2 I2(g) at 25 °C is 0.16 eV, 62% under ωB97M-V's 0.42 (which uses the metal's measured sublimation), and optB88-vdW's is near it. So their growth, above all by the precursor alone, may be false or begin too cold. Any metal from the precursor by itself grows at this compound face's rates, though it would soon cover the face, so such growth may be false. No calculated solid limits how fast AlHI2 can leave, so that volatility is assumed. AlI3 leaves as fast as its vapour pressure in the model allows at 50 °C in r²SCAN+rVV10; 50 to 100 °C in optB88-vdW. That rate is an upper bound, and the pressure can be several powers of ten off, so any etching, onset or end of growth there is unsure. In rev-vdW-DF2 CuI's dose is over 10,000 times its vapour pressure at 50 to 175 °C, so it would probably just condense there. The model doesn't let it, so any growth there may be false. In rev-vdW-DF2 at 50 to 175 °C a dose converts or removes nearly all of the main solid in the one layer within reach, so with a deeper reach it might go on. Near or below the simulated amounts of Cu* and I*, DFT's layers rebuild the face or react, so their saturation is unsure, and a real face may go on reacting.", "RPBE": 373.0}], "agreement": {"margin": 25.0, "RPBE against optB88-vdW": {"on_each_member's_sign": {"agree": 2, "disagree": 0}, "on_each_pair's_order": {"agree": 0, "disagree": 0, "too_close_to_tell": 1}, "mean_difference": 12.5, "mean_absolute_difference_as_percent_of_the_mean_size": 3.6, "mean_absolute_difference_in_changes_between_members_as_percent_of_their_mean_size": null}}}, {"quantity": "the lowest temperature at which the precursor by itself goes on depositing its metal, or a carbide, nitride, oxide or phosphide of it, in K", "methods_and_checks": ["Our own mean-field simulations of thermal ALD on one face of the film, every 25 °C from 50 to 650 °C, with rate constants from plane-wave DFT: rev-vdW-DF2's structures and vibrations, and each functional's single points. Doses are 10 Pa of the precursor for 2 s and 100 Pa of each co-reactant for 10 s. optB88-vdW is close kin to rev-vdW-DF2, and RPBE has no dispersion, which can give a molecule a false barrier to landing. The model has only the film's own surface and buries free carbon only where a quantity says so, so it can miss the decomposition that ends a real window. It assumes that by-products never return, so that an uphill cycle can run, that a dose of Si or B limits itself, and that just one layer of a compound film can react in a cycle, and mixes freely. It also assumes that H and a co-reactant's own species don't crowd the precursor's, though in DFT's layers they do. Many windows rest on that, so a note gives rev-vdW-DF2's value with shared crowding where it differs. Each cycle has its own list of steps, whose choice can change a carbon-bearing precursor's growth hundreds of times, and decide whether there is any. A full layer can jam, since a step's products need their whole size in it, which can give a false lack of growth. Growth can be very sensitive to those sizes: making one residue 7% smaller cut one cycle's a hundredfold, and giving fragments that differ only in H their own sizes, in place of one, moved some onsets by over 200 K, in several functionals alike. Growth counts as the film's where it's near its composition, the precursor doesn't go on depositing with its residues, and no one foreign solid stays favoured, with over one atom a nm² of its foreign elements on the face, through all the doses (in unlimited growth, the precursor's) of the last cycle, or of most of the last ones where they swing. One usually is after some dose, so a real film may be impure. Growth doesn't count as self-limited where a longer dose of the precursor, or of a co-reactant with Al or Zn, was found to raise the deposit steeply, to several layers. All four functionals put every checked deposition from a halide, a carbonyl or RuO4 too far uphill, by about half of its enthalpy's mean size, so a lack of growth, or etching, may be false even where they agree. This model missed our pass mark against published processes (70% of each outcome right, and temperatures within 50 K, better than guessing their median and 75% in order). So did an earlier version, whose cases guided its changes. It ran at its own doses, on flat faces, and is fitted to no case, but wasn't built blind to any. Growth counted, self-limited or not, at any temperature that the paper tried, unless one foreign solid stayed favoured. The figures are rev-vdW-DF2's. Its new cases are too few for a pass. Of 6 processes that grew the metal, it grew it in 3, but all of those are just old cases with one more dose. In 6 that grew an oxide or a nitride, it grew no metal, but nothing else either. For 7 precursors, its temperatures of decomposition were a mean 219 K from the published ones (42% of the absolute temperature; +162 K with its sign), or 120 K (23%; +40 K) if their carbon can become graphite, against 85 K for guessing their median. Many of the published ones are only upper bounds, and one is disputed. On the old cases, which are no test of the changes, it grew the metal in 19 of the 24 that did (RPBE in 4, and rev-vdW-DF2 in 2 if every adsorbate crowds every other), and wrongly in 3 of the 11 that didn't. It was off by 78 K (16%; +58 K) in 18 lowest reported temperatures of growth, against 47 K for guessing, and by 267 K (50%; +255 K) in 8 of decomposition, or 126 K (24%; +37 K) with graphite, against 86 K. Temperatures outside 50 to 650 °C count as those ends, and without graphite 9 of the 15 precursors didn't decompose below 650 °C. Most of the processes that grew the metal burn the ligands of Ru, Rh or Ir, and none confirms the model's growth from a chloride, or of a silicide or an aluminide. The model also missed our pass mark on published processes for Co, Cu, Ni, Pt, W and four nitrides, with no silicide or aluminide among them. They were listed beforehand, but the model was then changed after runs on closely related cycles, and a few weren't calculated. In rev-vdW-DF2 it grew the metal in 13 of 15 that did (7 if every adsorbate crowds every other, and 4 in RPBE), though two of those were only a Cu precursor's own decomposition. The count stayed at 13 until more of nitrogen's steps were added, which made it 14, but that came after these results had been seen, so the gain is no test. It grew the metal in just 2 of 12 more that had been set aside as poorer tests. It grew a conducting nitride in 2 of 10 that did, and only from 450 °C. Of 28 that gave an oxide, another nitride or nothing, it wrongly grew the conductor in 11 (4 with that crowding), and nothing in 14. With O₂ or O₃ as the only co-reactant, all 12 processes of Co, Cu, Ni and W really gave oxides, but it gave the metal in 7. It was off by a mean 122 K (23% of the absolute temperature; +89 K with its sign) in 11 lowest reported temperatures of growth, most of all on the nitrides, against 79 K for guessing their median. In 11 temperatures of decomposition, many only bounds and none on Cu or Ni, it was off by 264 K (51%; +264 K), or 135 K (26%; +84 K) with graphite, against 66 K. Those figures count as 650 °C the 2 that didn't grow below that, and the 7 that didn't decompose (1 with graphite)."], "members": [{"member": "Cu(P(CH3)3)(acac)", "note": "With shared crowding, 923 K. Any metal from the precursor by itself grows at this compound face's rates, though it would soon cover the face, so such growth may be false. As the precursor lands, a ligand already lets go of much of its hold on the metal, so its binding includes that, and its first barriers aren't those of the whole molecule. Whether a search finds such a form is partly chance, and can make similar precursors' binding differ by over 2 eV. The precursor's carbon has no sink in the model's main runs, so any that stays shuts the face, and limits the growth by assumption. A lack of deposition by the precursor alone, or a window's upper end, is therefore no sign that it's stable. In the other limit, if its carbon can also become graphite with no barrier, which may be too easy, the precursor alone still stops up to 650 °C in rev-vdW-DF2. Other residues, or fragments that don't reach bare C, can still shut the face, so that is no sign of stability either. Near or below the simulated amounts of O*, DFT's layers rebuild the face or react, so their saturation is unsure, and a real face may go on reacting.", "rev-vdW-DF2": 848.0, "r²SCAN+rVV10": 923.0, "optB88-vdW": 873.0, "RPBE": 873.0}, {"member": "Cu(P(CH3)3)Cp", "note": "No temperature can be given in rev-vdW-DF2, r²SCAN+rVV10, optB88-vdW and RPBE. As the precursor lands, a ligand already lets go of much of its hold on the metal, so its binding includes that, and its first barriers aren't those of the whole molecule. Whether a search finds such a form is partly chance, and can make similar precursors' binding differ by over 2 eV. The precursor's carbon has no sink in the model's main runs, so any that stays shuts the face, and limits the growth by assumption. A lack of deposition by the precursor alone, or a window's upper end, is therefore no sign that it's stable. In the other limit, if its carbon can also become graphite with no barrier, which may be too easy, the precursor alone first goes on depositing at 350 °C in rev-vdW-DF2. Only bare C atoms and chains become graphite, so any other fragments can jam the face, and delay that by over 100 K. Near or below the simulated amounts of Cu*, DFT's layers rebuild the face or react, so their saturation is unsure, and a real face may go on reacting."}, {"member": "Cu(acac)2", "note": "No temperature can be given in r²SCAN+rVV10. With shared crowding, none. Any metal from the precursor by itself grows at this compound face's rates, though it would soon cover the face, so such growth may be false. As the precursor lands, a ligand already lets go of much of its hold on the metal, so its binding includes that, and its first barriers aren't those of the whole molecule. Whether a search finds such a form is partly chance, and can make similar precursors' binding differ by over 2 eV. The precursor's carbon has no sink in the model's main runs, so any that stays shuts the face, and limits the growth by assumption. A lack of deposition by the precursor alone, or a window's upper end, is therefore no sign that it's stable. In the other limit, if its carbon can also become graphite with no barrier, which may be too easy, the precursor alone still stops up to 650 °C in rev-vdW-DF2. Other residues, or fragments that don't reach bare C, can still shut the face, so that is no sign of stability either. Near or below the simulated amounts of O*, DFT's layers rebuild the face or react, so their saturation is unsure, and a real face may go on reacting.", "rev-vdW-DF2": 873.0, "optB88-vdW": 898.0, "RPBE": 873.0}, {"member": "Cu(dmap)2", "note": "No temperature can be given in rev-vdW-DF2, r²SCAN+rVV10, optB88-vdW and RPBE. As the precursor lands, a ligand already lets go of much of its hold on the metal, so its binding includes that, and its first barriers aren't those of the whole molecule. Whether a search finds such a form is partly chance, and can make similar precursors' binding differ by over 2 eV. The precursor's carbon has no sink in the model's main runs, so any that stays shuts the face, and limits the growth by assumption. A lack of deposition by the precursor alone, or a window's upper end, is therefore no sign that it's stable. In the other limit, if its carbon can also become graphite with no barrier, which may be too easy, the precursor alone still stops up to 650 °C in rev-vdW-DF2. Other residues, or fragments that don't reach bare C, can still shut the face, so that is no sign of stability either. Near or below the simulated amounts of Cu*, dmap* and O*, DFT's layers rebuild the face or react, so their saturation is unsure, and a real face may go on reacting."}, {"member": "Cu(hfac)(cod)", "note": "No temperature can be given in rev-vdW-DF2, r²SCAN+rVV10, optB88-vdW and RPBE. As the precursor lands, a ligand already lets go of much of its hold on the metal, so its binding includes that, and its first barriers aren't those of the whole molecule. Whether a search finds such a form is partly chance, and can make similar precursors' binding differ by over 2 eV. The precursor's carbon has no sink in the model's main runs, so any that stays shuts the face, and limits the growth by assumption. A lack of deposition by the precursor alone, or a window's upper end, is therefore no sign that it's stable. In the other limit, if its carbon can also become graphite with no barrier, which may be too easy, the precursor alone still stops up to 650 °C in rev-vdW-DF2. Other residues, or fragments that don't reach bare C, can still shut the face, so that is no sign of stability either. In r²SCAN+rVV10 the equations couldn't be integrated at some temperatures up to 400 °C, which count as giving no growth. Near or below the simulated amounts of F* and O*, DFT's layers rebuild the face or react, so their saturation is unsure, and a real face may go on reacting."}, {"member": "Cu(hfac)(vtms)", "note": "No temperature can be given in rev-vdW-DF2, r²SCAN+rVV10, optB88-vdW and RPBE. As the precursor lands, a ligand already lets go of much of its hold on the metal, so its binding includes that, and its first barriers aren't those of the whole molecule. Whether a search finds such a form is partly chance, and can make similar precursors' binding differ by over 2 eV. The precursor's carbon has no sink in the model's main runs, so any that stays shuts the face, and limits the growth by assumption. A lack of deposition by the precursor alone, or a window's upper end, is therefore no sign that it's stable. In the other limit, if its carbon can also become graphite with no barrier, which may be too easy, the precursor alone still stops up to 650 °C in rev-vdW-DF2. Other residues, or fragments that don't reach bare C, can still shut the face, so that is no sign of stability either. In r²SCAN+rVV10 the equations couldn't be integrated at some temperatures up to 400 °C, which count as giving no growth. Near or below the simulated amounts of F* and O*, DFT's layers rebuild the face or react, so their saturation is unsure, and a real face may go on reacting."}, {"member": "Cu(hfac)2", "note": "No temperature can be given in rev-vdW-DF2, r²SCAN+rVV10, optB88-vdW and RPBE. As the precursor lands, a ligand already lets go of much of its hold on the metal, so its binding includes that, and its first barriers aren't those of the whole molecule. Whether a search finds such a form is partly chance, and can make similar precursors' binding differ by over 2 eV. The precursor's carbon has no sink in the model's main runs, so any that stays shuts the face, and limits the growth by assumption. A lack of deposition by the precursor alone, or a window's upper end, is therefore no sign that it's stable. In the other limit, if its carbon can also become graphite with no barrier, which may be too easy, the precursor alone still stops up to 650 °C in rev-vdW-DF2. Other residues, or fragments that don't reach bare C, can still shut the face, so that is no sign of stability either. In r²SCAN+rVV10 the equations couldn't be integrated at some temperatures up to 400 °C, which count as giving no growth. Near or below the simulated amounts of F* and O*, DFT's layers rebuild the face or react, so their saturation is unsure, and a real face may go on reacting."}, {"member": "[Cu(Me-amd)]2", "note": "With shared crowding, 523 K. Any metal from the precursor by itself grows at this compound face's rates, though it would soon cover the face, so such growth may be false. As the precursor lands, a ligand already lets go of much of its hold on the metal, so its binding includes that, and its first barriers aren't those of the whole molecule. Whether a search finds such a form is partly chance, and can make similar precursors' binding differ by over 2 eV. The precursor's carbon has no sink in the model's main runs, so any that stays shuts the face, and limits the growth by assumption. A lack of deposition by the precursor alone, or a window's upper end, is therefore no sign that it's stable. In the other limit, if its carbon can also become graphite with no barrier, which may be too easy, the precursor alone first goes on depositing at 400 °C in rev-vdW-DF2. Only bare C atoms and chains become graphite, so any other fragments can jam the face, and delay that by over 100 K. Near or below the simulated amounts of Cu*, Me-amd*, C* and N*, DFT's layers rebuild the face or react, so their saturation is unsure, and a real face may go on reacting.", "rev-vdW-DF2": 673.0, "r²SCAN+rVV10": 723.0, "optB88-vdW": 423.0, "RPBE": 523.0}, {"member": "[Cu(iPr-amd)]2", "note": "With shared crowding, 648 K. Any metal from the precursor by itself grows at this compound face's rates, though it would soon cover the face, so such growth may be false. As the precursor lands, a ligand already lets go of much of its hold on the metal, so its binding includes that, and its first barriers aren't those of the whole molecule. Whether a search finds such a form is partly chance, and can make similar precursors' binding differ by over 2 eV. The precursor's carbon has no sink in the model's main runs, so any that stays shuts the face, and limits the growth by assumption. A lack of deposition by the precursor alone, or a window's upper end, is therefore no sign that it's stable. In the other limit, if its carbon can also become graphite with no barrier, which may be too easy, the precursor alone first goes on depositing at 400 °C in rev-vdW-DF2. Only bare C atoms and chains become graphite, so any other fragments can jam the face, and delay that by over 100 K. Near or below the simulated amounts of Cu*, iPr-amd*, C* and N*, DFT's layers rebuild the face or react, so their saturation is unsure, and a real face may go on reacting.", "rev-vdW-DF2": 598.0, "r²SCAN+rVV10": 498.0, "optB88-vdW": 623.0, "RPBE": 523.0}, {"member": "[CuCl]3", "note": "None up to 923 K in RPBE. For this halide the functionals may err downhill. rev-vdW-DF2's enthalpy of 1/4 [CuCl]4(g) → Cu(s) + 1/2 Cl2(g) at 25 °C is 0.72 eV, 28% under ωB97M-V's 1.00 (which uses the metal's measured sublimation), and optB88-vdW's is near it. So their growth, above all by the precursor alone, may be false or begin too cold. Any metal from the precursor by itself grows at this compound face's rates, though it would soon cover the face, so such growth may be false. In rev-vdW-DF2 CuCl's dose is over 10,000 times its vapour pressure at 50 °C, so it would probably just condense there. The model doesn't let it, so any growth there may be false. Near or below the simulated amounts of Cu* and Cl*, DFT's layers rebuild the face or react, so their saturation is unsure, and a real face may go on reacting.", "rev-vdW-DF2": 748.0, "r²SCAN+rVV10": 798.0, "optB88-vdW": 798.0}, {"member": "[CuI]3", "note": "Perhaps lower in rev-vdW-DF2 and r²SCAN+rVV10. For this halide the functionals may err downhill. rev-vdW-DF2's enthalpy of 1/4 [CuI]4(g) → Cu(s) + 1/2 I2(g) at 25 °C is 0.16 eV, 62% under ωB97M-V's 0.42 (which uses the metal's measured sublimation), and optB88-vdW's is near it. So their growth, above all by the precursor alone, may be false or begin too cold. Any metal from the precursor by itself grows at this compound face's rates, though it would soon cover the face, so such growth may be false. In rev-vdW-DF2 CuI's dose is over 10,000 times its vapour pressure at 50 to 175 °C, so it would probably just condense there. The model doesn't let it, so any growth there may be false. Near or below the simulated amounts of Cu* and I*, DFT's layers rebuild the face or react, so their saturation is unsure, and a real face may go on reacting.", "rev-vdW-DF2": 323.0, "r²SCAN+rVV10": 323.0, "optB88-vdW": 348.0, "RPBE": 498.0}], "agreement": {"margin": 25.0, "all methods but RPBE": {"on_each_member's_sign": {"agree": 6, "disagree": 0}, "on_each_pair's_order": {"agree": 13, "disagree": 1, "too_close_to_tell": 1}}, "all methods": {"on_each_member's_sign": {"agree": 6, "disagree": 0}, "on_each_pair's_order": {"agree": 11, "disagree": 1, "too_close_to_tell": 3}}, "optB88-vdW against rev-vdW-DF2": {"on_each_member's_sign": {"agree": 6, "disagree": 0}, "on_each_pair's_order": {"agree": 13, "disagree": 1, "too_close_to_tell": 1}, "mean_difference": -16.7, "mean_absolute_difference_as_percent_of_the_mean_size": 9.8, "mean_absolute_difference_in_changes_between_members_as_percent_of_their_mean_size": 42.0}, "r²SCAN+rVV10 against rev-vdW-DF2": {"on_each_member's_sign": {"agree": 5, "disagree": 0}, "on_each_pair's_order": {"agree": 10, "disagree": 0}, "mean_difference": 15.0, "mean_absolute_difference_as_percent_of_the_mean_size": 8.6, "mean_absolute_difference_in_changes_between_members_as_percent_of_their_mean_size": 33.3}, "RPBE against rev-vdW-DF2": {"on_each_member's_sign": {"agree": 5, "disagree": 0}, "on_each_pair's_order": {"agree": 6, "disagree": 0, "too_close_to_tell": 4}, "mean_difference": -5.0, "mean_absolute_difference_as_percent_of_the_mean_size": 12.8, "mean_absolute_difference_in_changes_between_members_as_percent_of_their_mean_size": 55.6}}}, {"quantity": "the lowest temperature at which one dose of the precursor by itself leaves a C atom a nm² in broken ligands, in K", "methods_and_checks": ["Our own mean-field simulations of thermal ALD on one face of the film, every 25 °C from 50 to 650 °C, with rate constants from plane-wave DFT: rev-vdW-DF2's structures and vibrations, and each functional's single points. Doses are 10 Pa of the precursor for 2 s and 100 Pa of each co-reactant for 10 s. optB88-vdW is close kin to rev-vdW-DF2, and RPBE has no dispersion, which can give a molecule a false barrier to landing. The model has only the film's own surface and buries free carbon only where a quantity says so, so it can miss the decomposition that ends a real window. It assumes that by-products never return, so that an uphill cycle can run, that a dose of Si or B limits itself, and that just one layer of a compound film can react in a cycle, and mixes freely. It also assumes that H and a co-reactant's own species don't crowd the precursor's, though in DFT's layers they do. Many windows rest on that, so a note gives rev-vdW-DF2's value with shared crowding where it differs. Each cycle has its own list of steps, whose choice can change a carbon-bearing precursor's growth hundreds of times, and decide whether there is any. A full layer can jam, since a step's products need their whole size in it, which can give a false lack of growth. Growth can be very sensitive to those sizes: making one residue 7% smaller cut one cycle's a hundredfold, and giving fragments that differ only in H their own sizes, in place of one, moved some onsets by over 200 K, in several functionals alike. Growth counts as the film's where it's near its composition, the precursor doesn't go on depositing with its residues, and no one foreign solid stays favoured, with over one atom a nm² of its foreign elements on the face, through all the doses (in unlimited growth, the precursor's) of the last cycle, or of most of the last ones where they swing. One usually is after some dose, so a real film may be impure. Growth doesn't count as self-limited where a longer dose of the precursor, or of a co-reactant with Al or Zn, was found to raise the deposit steeply, to several layers. All four functionals put every checked deposition from a halide, a carbonyl or RuO4 too far uphill, by about half of its enthalpy's mean size, so a lack of growth, or etching, may be false even where they agree. This model missed our pass mark against published processes (70% of each outcome right, and temperatures within 50 K, better than guessing their median and 75% in order). So did an earlier version, whose cases guided its changes. It ran at its own doses, on flat faces, and is fitted to no case, but wasn't built blind to any. Growth counted, self-limited or not, at any temperature that the paper tried, unless one foreign solid stayed favoured. The figures are rev-vdW-DF2's. Its new cases are too few for a pass. Of 6 processes that grew the metal, it grew it in 3, but all of those are just old cases with one more dose. In 6 that grew an oxide or a nitride, it grew no metal, but nothing else either. For 7 precursors, its temperatures of decomposition were a mean 219 K from the published ones (42% of the absolute temperature; +162 K with its sign), or 120 K (23%; +40 K) if their carbon can become graphite, against 85 K for guessing their median. Many of the published ones are only upper bounds, and one is disputed. On the old cases, which are no test of the changes, it grew the metal in 19 of the 24 that did (RPBE in 4, and rev-vdW-DF2 in 2 if every adsorbate crowds every other), and wrongly in 3 of the 11 that didn't. It was off by 78 K (16%; +58 K) in 18 lowest reported temperatures of growth, against 47 K for guessing, and by 267 K (50%; +255 K) in 8 of decomposition, or 126 K (24%; +37 K) with graphite, against 86 K. Temperatures outside 50 to 650 °C count as those ends, and without graphite 9 of the 15 precursors didn't decompose below 650 °C. Most of the processes that grew the metal burn the ligands of Ru, Rh or Ir, and none confirms the model's growth from a chloride, or of a silicide or an aluminide. The model also missed our pass mark on published processes for Co, Cu, Ni, Pt, W and four nitrides, with no silicide or aluminide among them. They were listed beforehand, but the model was then changed after runs on closely related cycles, and a few weren't calculated. In rev-vdW-DF2 it grew the metal in 13 of 15 that did (7 if every adsorbate crowds every other, and 4 in RPBE), though two of those were only a Cu precursor's own decomposition. The count stayed at 13 until more of nitrogen's steps were added, which made it 14, but that came after these results had been seen, so the gain is no test. It grew the metal in just 2 of 12 more that had been set aside as poorer tests. It grew a conducting nitride in 2 of 10 that did, and only from 450 °C. Of 28 that gave an oxide, another nitride or nothing, it wrongly grew the conductor in 11 (4 with that crowding), and nothing in 14. With O₂ or O₃ as the only co-reactant, all 12 processes of Co, Cu, Ni and W really gave oxides, but it gave the metal in 7. It was off by a mean 122 K (23% of the absolute temperature; +89 K with its sign) in 11 lowest reported temperatures of growth, most of all on the nitrides, against 79 K for guessing their median. In 11 temperatures of decomposition, many only bounds and none on Cu or Ni, it was off by 264 K (51%; +264 K), or 135 K (26%; +84 K) with graphite, against 66 K. Those figures count as 650 °C the 2 that didn't grow below that, and the 7 that didn't decompose (1 with graphite)."], "members": [{"member": "Cu(P(CH3)3)(acac)", "note": "Perhaps lower in rev-vdW-DF2, r²SCAN+rVV10 and optB88-vdW. Any metal from the precursor by itself grows at this compound face's rates, though it would soon cover the face, so such growth may be false. As the precursor lands, a ligand already lets go of much of its hold on the metal, so its binding includes that, and its first barriers aren't those of the whole molecule. Whether a search finds such a form is partly chance, and can make similar precursors' binding differ by over 2 eV. The precursor's carbon has no sink in the model's main runs, so any that stays shuts the face, and limits the growth by assumption. A lack of deposition by the precursor alone, or a window's upper end, is therefore no sign that it's stable. In the other limit, if its carbon can also become graphite with no barrier, which may be too easy, the precursor alone still stops up to 650 °C in rev-vdW-DF2. Other residues, or fragments that don't reach bare C, can still shut the face, so that is no sign of stability either. Near or below the simulated amounts of O*, DFT's layers rebuild the face or react, so their saturation is unsure, and a real face may go on reacting.", "rev-vdW-DF2": 323.0, "r²SCAN+rVV10": 323.0, "optB88-vdW": 323.0, "RPBE": 373.0}, {"member": "Cu(P(CH3)3)Cp", "note": "As the precursor lands, a ligand already lets go of much of its hold on the metal, so its binding includes that, and its first barriers aren't those of the whole molecule. Whether a search finds such a form is partly chance, and can make similar precursors' binding differ by over 2 eV. The precursor's carbon has no sink in the model's main runs, so any that stays shuts the face, and limits the growth by assumption. A lack of deposition by the precursor alone, or a window's upper end, is therefore no sign that it's stable. In the other limit, if its carbon can also become graphite with no barrier, which may be too easy, the precursor alone first goes on depositing at 350 °C in rev-vdW-DF2. Only bare C atoms and chains become graphite, so any other fragments can jam the face, and delay that by over 100 K. Near or below the simulated amounts of Cu*, DFT's layers rebuild the face or react, so their saturation is unsure, and a real face may go on reacting.", "rev-vdW-DF2": 448.0, "r²SCAN+rVV10": 448.0, "optB88-vdW": 473.0, "RPBE": 448.0}, {"member": "Cu(acac)2", "note": "Perhaps lower in rev-vdW-DF2, r²SCAN+rVV10 and optB88-vdW. Any metal from the precursor by itself grows at this compound face's rates, though it would soon cover the face, so such growth may be false. As the precursor lands, a ligand already lets go of much of its hold on the metal, so its binding includes that, and its first barriers aren't those of the whole molecule. Whether a search finds such a form is partly chance, and can make similar precursors' binding differ by over 2 eV. The precursor's carbon has no sink in the model's main runs, so any that stays shuts the face, and limits the growth by assumption. A lack of deposition by the precursor alone, or a window's upper end, is therefore no sign that it's stable. In the other limit, if its carbon can also become graphite with no barrier, which may be too easy, the precursor alone still stops up to 650 °C in rev-vdW-DF2. Other residues, or fragments that don't reach bare C, can still shut the face, so that is no sign of stability either. Near or below the simulated amounts of O*, DFT's layers rebuild the face or react, so their saturation is unsure, and a real face may go on reacting.", "rev-vdW-DF2": 323.0, "r²SCAN+rVV10": 323.0, "optB88-vdW": 323.0, "RPBE": 373.0}, {"member": "Cu(dmap)2", "note": "None up to 923 K in RPBE. With shared crowding, none. As the precursor lands, a ligand already lets go of much of its hold on the metal, so its binding includes that, and its first barriers aren't those of the whole molecule. Whether a search finds such a form is partly chance, and can make similar precursors' binding differ by over 2 eV. The precursor's carbon has no sink in the model's main runs, so any that stays shuts the face, and limits the growth by assumption. A lack of deposition by the precursor alone, or a window's upper end, is therefore no sign that it's stable. In the other limit, if its carbon can also become graphite with no barrier, which may be too easy, the precursor alone still stops up to 650 °C in rev-vdW-DF2. Other residues, or fragments that don't reach bare C, can still shut the face, so that is no sign of stability either. Near or below the simulated amounts of Cu*, dmap* and O*, DFT's layers rebuild the face or react, so their saturation is unsure, and a real face may go on reacting.", "rev-vdW-DF2": 423.0, "r²SCAN+rVV10": 423.0, "optB88-vdW": 398.0}, {"member": "Cu(hfac)(cod)", "note": "Perhaps lower in rev-vdW-DF2, optB88-vdW and RPBE. As the precursor lands, a ligand already lets go of much of its hold on the metal, so its binding includes that, and its first barriers aren't those of the whole molecule. Whether a search finds such a form is partly chance, and can make similar precursors' binding differ by over 2 eV. The precursor's carbon has no sink in the model's main runs, so any that stays shuts the face, and limits the growth by assumption. A lack of deposition by the precursor alone, or a window's upper end, is therefore no sign that it's stable. In the other limit, if its carbon can also become graphite with no barrier, which may be too easy, the precursor alone still stops up to 650 °C in rev-vdW-DF2. Other residues, or fragments that don't reach bare C, can still shut the face, so that is no sign of stability either. In r²SCAN+rVV10 the equations couldn't be integrated at some temperatures up to 400 °C, which count as giving no growth. Near or below the simulated amounts of F* and O*, DFT's layers rebuild the face or react, so their saturation is unsure, and a real face may go on reacting.", "rev-vdW-DF2": 323.0, "r²SCAN+rVV10": 348.0, "optB88-vdW": 323.0, "RPBE": 323.0}, {"member": "Cu(hfac)(vtms)", "note": "Perhaps lower in rev-vdW-DF2, optB88-vdW and RPBE. As the precursor lands, a ligand already lets go of much of its hold on the metal, so its binding includes that, and its first barriers aren't those of the whole molecule. Whether a search finds such a form is partly chance, and can make similar precursors' binding differ by over 2 eV. The precursor's carbon has no sink in the model's main runs, so any that stays shuts the face, and limits the growth by assumption. A lack of deposition by the precursor alone, or a window's upper end, is therefore no sign that it's stable. In the other limit, if its carbon can also become graphite with no barrier, which may be too easy, the precursor alone still stops up to 650 °C in rev-vdW-DF2. Other residues, or fragments that don't reach bare C, can still shut the face, so that is no sign of stability either. In r²SCAN+rVV10 the equations couldn't be integrated at some temperatures up to 400 °C, which count as giving no growth. Near or below the simulated amounts of F* and O*, DFT's layers rebuild the face or react, so their saturation is unsure, and a real face may go on reacting.", "rev-vdW-DF2": 323.0, "r²SCAN+rVV10": 348.0, "optB88-vdW": 323.0, "RPBE": 323.0}, {"member": "Cu(hfac)2", "note": "Perhaps lower in rev-vdW-DF2, optB88-vdW and RPBE. As the precursor lands, a ligand already lets go of much of its hold on the metal, so its binding includes that, and its first barriers aren't those of the whole molecule. Whether a search finds such a form is partly chance, and can make similar precursors' binding differ by over 2 eV. The precursor's carbon has no sink in the model's main runs, so any that stays shuts the face, and limits the growth by assumption. A lack of deposition by the precursor alone, or a window's upper end, is therefore no sign that it's stable. In the other limit, if its carbon can also become graphite with no barrier, which may be too easy, the precursor alone still stops up to 650 °C in rev-vdW-DF2. Other residues, or fragments that don't reach bare C, can still shut the face, so that is no sign of stability either. In r²SCAN+rVV10 the equations couldn't be integrated at some temperatures up to 400 °C, which count as giving no growth. Near or below the simulated amounts of F* and O*, DFT's layers rebuild the face or react, so their saturation is unsure, and a real face may go on reacting.", "rev-vdW-DF2": 323.0, "r²SCAN+rVV10": 348.0, "optB88-vdW": 323.0, "RPBE": 323.0}, {"member": "[Cu(Me-amd)]2", "note": "Any metal from the precursor by itself grows at this compound face's rates, though it would soon cover the face, so such growth may be false. As the precursor lands, a ligand already lets go of much of its hold on the metal, so its binding includes that, and its first barriers aren't those of the whole molecule. Whether a search finds such a form is partly chance, and can make similar precursors' binding differ by over 2 eV. The precursor's carbon has no sink in the model's main runs, so any that stays shuts the face, and limits the growth by assumption. A lack of deposition by the precursor alone, or a window's upper end, is therefore no sign that it's stable. In the other limit, if its carbon can also become graphite with no barrier, which may be too easy, the precursor alone first goes on depositing at 400 °C in rev-vdW-DF2. Only bare C atoms and chains become graphite, so any other fragments can jam the face, and delay that by over 100 K. Near or below the simulated amounts of Cu*, Me-amd*, C* and N*, DFT's layers rebuild the face or react, so their saturation is unsure, and a real face may go on reacting.", "rev-vdW-DF2": 398.0, "r²SCAN+rVV10": 373.0, "optB88-vdW": 398.0, "RPBE": 448.0}, {"member": "[Cu(iPr-amd)]2", "note": "With shared crowding, 498 K. Any metal from the precursor by itself grows at this compound face's rates, though it would soon cover the face, so such growth may be false. As the precursor lands, a ligand already lets go of much of its hold on the metal, so its binding includes that, and its first barriers aren't those of the whole molecule. Whether a search finds such a form is partly chance, and can make similar precursors' binding differ by over 2 eV. The precursor's carbon has no sink in the model's main runs, so any that stays shuts the face, and limits the growth by assumption. A lack of deposition by the precursor alone, or a window's upper end, is therefore no sign that it's stable. In the other limit, if its carbon can also become graphite with no barrier, which may be too easy, the precursor alone first goes on depositing at 400 °C in rev-vdW-DF2. Only bare C atoms and chains become graphite, so any other fragments can jam the face, and delay that by over 100 K. Near or below the simulated amounts of Cu*, iPr-amd*, C* and N*, DFT's layers rebuild the face or react, so their saturation is unsure, and a real face may go on reacting.", "rev-vdW-DF2": 398.0, "r²SCAN+rVV10": 423.0, "optB88-vdW": 398.0, "RPBE": 448.0}], "agreement": {"margin": 25.0, "all methods but RPBE": {"on_each_member's_sign": {"agree": 9, "disagree": 0}, "on_each_pair's_order": {"agree": 18, "disagree": 0, "too_close_to_tell": 18}}, "all methods": {"on_each_member's_sign": {"agree": 9, "disagree": 0}, "on_each_pair's_order": {"agree": 17, "disagree": 0, "too_close_to_tell": 19}}, "r²SCAN+rVV10 against rev-vdW-DF2": {"on_each_member's_sign": {"agree": 9, "disagree": 0}, "on_each_pair's_order": {"agree": 18, "disagree": 0, "too_close_to_tell": 18}, "mean_difference": 8.33, "mean_absolute_difference_as_percent_of_the_mean_size": 3.8, "mean_absolute_difference_in_changes_between_members_as_percent_of_their_mean_size": 34.1}, "optB88-vdW against rev-vdW-DF2": {"on_each_member's_sign": {"agree": 9, "disagree": 0}, "on_each_pair's_order": {"agree": 22, "disagree": 0, "too_close_to_tell": 14}, "mean_difference": 0.0, "mean_absolute_difference_as_percent_of_the_mean_size": 1.5, "mean_absolute_difference_in_changes_between_members_as_percent_of_their_mean_size": 19.5}, "RPBE against rev-vdW-DF2": {"on_each_member's_sign": {"agree": 8, "disagree": 0}, "on_each_pair's_order": {"agree": 15, "disagree": 0, "too_close_to_tell": 13}, "mean_difference": 25.0, "mean_absolute_difference_as_percent_of_the_mean_size": 7.0, "mean_absolute_difference_in_changes_between_members_as_percent_of_their_mean_size": 54.2}}}, {"quantity": "the lowest temperature at which the precursor by itself goes on depositing if its carbon can also become graphite with no barrier, in K", "methods_and_checks": ["Our own mean-field simulations of thermal ALD on one face of the film, every 25 °C from 50 to 650 °C, with rate constants from plane-wave DFT: rev-vdW-DF2's structures and vibrations, and each functional's single points. Doses are 10 Pa of the precursor for 2 s and 100 Pa of each co-reactant for 10 s. optB88-vdW is close kin to rev-vdW-DF2, and RPBE has no dispersion, which can give a molecule a false barrier to landing. The model has only the film's own surface and buries free carbon only where a quantity says so, so it can miss the decomposition that ends a real window. It assumes that by-products never return, so that an uphill cycle can run, that a dose of Si or B limits itself, and that just one layer of a compound film can react in a cycle, and mixes freely. It also assumes that H and a co-reactant's own species don't crowd the precursor's, though in DFT's layers they do. Many windows rest on that, so a note gives rev-vdW-DF2's value with shared crowding where it differs. Each cycle has its own list of steps, whose choice can change a carbon-bearing precursor's growth hundreds of times, and decide whether there is any. A full layer can jam, since a step's products need their whole size in it, which can give a false lack of growth. Growth can be very sensitive to those sizes: making one residue 7% smaller cut one cycle's a hundredfold, and giving fragments that differ only in H their own sizes, in place of one, moved some onsets by over 200 K, in several functionals alike. Growth counts as the film's where it's near its composition, the precursor doesn't go on depositing with its residues, and no one foreign solid stays favoured, with over one atom a nm² of its foreign elements on the face, through all the doses (in unlimited growth, the precursor's) of the last cycle, or of most of the last ones where they swing. One usually is after some dose, so a real film may be impure. Growth doesn't count as self-limited where a longer dose of the precursor, or of a co-reactant with Al or Zn, was found to raise the deposit steeply, to several layers. All four functionals put every checked deposition from a halide, a carbonyl or RuO4 too far uphill, by about half of its enthalpy's mean size, so a lack of growth, or etching, may be false even where they agree. This model missed our pass mark against published processes (70% of each outcome right, and temperatures within 50 K, better than guessing their median and 75% in order). So did an earlier version, whose cases guided its changes. It ran at its own doses, on flat faces, and is fitted to no case, but wasn't built blind to any. Growth counted, self-limited or not, at any temperature that the paper tried, unless one foreign solid stayed favoured. The figures are rev-vdW-DF2's. Its new cases are too few for a pass. Of 6 processes that grew the metal, it grew it in 3, but all of those are just old cases with one more dose. In 6 that grew an oxide or a nitride, it grew no metal, but nothing else either. For 7 precursors, its temperatures of decomposition were a mean 219 K from the published ones (42% of the absolute temperature; +162 K with its sign), or 120 K (23%; +40 K) if their carbon can become graphite, against 85 K for guessing their median. Many of the published ones are only upper bounds, and one is disputed. On the old cases, which are no test of the changes, it grew the metal in 19 of the 24 that did (RPBE in 4, and rev-vdW-DF2 in 2 if every adsorbate crowds every other), and wrongly in 3 of the 11 that didn't. It was off by 78 K (16%; +58 K) in 18 lowest reported temperatures of growth, against 47 K for guessing, and by 267 K (50%; +255 K) in 8 of decomposition, or 126 K (24%; +37 K) with graphite, against 86 K. Temperatures outside 50 to 650 °C count as those ends, and without graphite 9 of the 15 precursors didn't decompose below 650 °C. Most of the processes that grew the metal burn the ligands of Ru, Rh or Ir, and none confirms the model's growth from a chloride, or of a silicide or an aluminide. The model also missed our pass mark on published processes for Co, Cu, Ni, Pt, W and four nitrides, with no silicide or aluminide among them. They were listed beforehand, but the model was then changed after runs on closely related cycles, and a few weren't calculated. In rev-vdW-DF2 it grew the metal in 13 of 15 that did (7 if every adsorbate crowds every other, and 4 in RPBE), though two of those were only a Cu precursor's own decomposition. The count stayed at 13 until more of nitrogen's steps were added, which made it 14, but that came after these results had been seen, so the gain is no test. It grew the metal in just 2 of 12 more that had been set aside as poorer tests. It grew a conducting nitride in 2 of 10 that did, and only from 450 °C. Of 28 that gave an oxide, another nitride or nothing, it wrongly grew the conductor in 11 (4 with that crowding), and nothing in 14. With O₂ or O₃ as the only co-reactant, all 12 processes of Co, Cu, Ni and W really gave oxides, but it gave the metal in 7. It was off by a mean 122 K (23% of the absolute temperature; +89 K with its sign) in 11 lowest reported temperatures of growth, most of all on the nitrides, against 79 K for guessing their median. In 11 temperatures of decomposition, many only bounds and none on Cu or Ni, it was off by 264 K (51%; +264 K), or 135 K (26%; +84 K) with graphite, against 66 K. Those figures count as 650 °C the 2 that didn't grow below that, and the 7 that didn't decompose (1 with graphite)."], "members": [{"member": "Cu(P(CH3)3)(acac)", "note": "No temperature can be given in rev-vdW-DF2, r²SCAN+rVV10, optB88-vdW and RPBE. Any metal from the precursor by itself grows at this compound face's rates, though it would soon cover the face, so such growth may be false. As the precursor lands, a ligand already lets go of much of its hold on the metal, so its binding includes that, and its first barriers aren't those of the whole molecule. Whether a search finds such a form is partly chance, and can make similar precursors' binding differ by over 2 eV. The precursor's carbon has no sink in the model's main runs, so any that stays shuts the face, and limits the growth by assumption. A lack of deposition by the precursor alone, or a window's upper end, is therefore no sign that it's stable. In the other limit, if its carbon can also become graphite with no barrier, which may be too easy, the precursor alone still stops up to 650 °C in rev-vdW-DF2. Other residues, or fragments that don't reach bare C, can still shut the face, so that is no sign of stability either. Near or below the simulated amounts of O*, DFT's layers rebuild the face or react, so their saturation is unsure, and a real face may go on reacting."}, {"member": "Cu(P(CH3)3)Cp", "note": "With shared crowding, 648 K. As the precursor lands, a ligand already lets go of much of its hold on the metal, so its binding includes that, and its first barriers aren't those of the whole molecule. Whether a search finds such a form is partly chance, and can make similar precursors' binding differ by over 2 eV. The precursor's carbon has no sink in the model's main runs, so any that stays shuts the face, and limits the growth by assumption. A lack of deposition by the precursor alone, or a window's upper end, is therefore no sign that it's stable. In the other limit, if its carbon can also become graphite with no barrier, which may be too easy, the precursor alone first goes on depositing at 350 °C in rev-vdW-DF2. Only bare C atoms and chains become graphite, so any other fragments can jam the face, and delay that by over 100 K. Near or below the simulated amounts of Cu*, DFT's layers rebuild the face or react, so their saturation is unsure, and a real face may go on reacting.", "rev-vdW-DF2": 623.0, "r²SCAN+rVV10": 673.0, "optB88-vdW": 598.0, "RPBE": 648.0}, {"member": "Cu(acac)2", "note": "No temperature can be given in rev-vdW-DF2, r²SCAN+rVV10, optB88-vdW and RPBE. Any metal from the precursor by itself grows at this compound face's rates, though it would soon cover the face, so such growth may be false. As the precursor lands, a ligand already lets go of much of its hold on the metal, so its binding includes that, and its first barriers aren't those of the whole molecule. Whether a search finds such a form is partly chance, and can make similar precursors' binding differ by over 2 eV. The precursor's carbon has no sink in the model's main runs, so any that stays shuts the face, and limits the growth by assumption. A lack of deposition by the precursor alone, or a window's upper end, is therefore no sign that it's stable. In the other limit, if its carbon can also become graphite with no barrier, which may be too easy, the precursor alone still stops up to 650 °C in rev-vdW-DF2. Other residues, or fragments that don't reach bare C, can still shut the face, so that is no sign of stability either. Near or below the simulated amounts of O*, DFT's layers rebuild the face or react, so their saturation is unsure, and a real face may go on reacting."}, {"member": "Cu(dmap)2", "note": "No temperature can be given in rev-vdW-DF2, r²SCAN+rVV10, optB88-vdW and RPBE. As the precursor lands, a ligand already lets go of much of its hold on the metal, so its binding includes that, and its first barriers aren't those of the whole molecule. Whether a search finds such a form is partly chance, and can make similar precursors' binding differ by over 2 eV. The precursor's carbon has no sink in the model's main runs, so any that stays shuts the face, and limits the growth by assumption. A lack of deposition by the precursor alone, or a window's upper end, is therefore no sign that it's stable. In the other limit, if its carbon can also become graphite with no barrier, which may be too easy, the precursor alone still stops up to 650 °C in rev-vdW-DF2. Other residues, or fragments that don't reach bare C, can still shut the face, so that is no sign of stability either. Near or below the simulated amounts of Cu*, dmap* and O*, DFT's layers rebuild the face or react, so their saturation is unsure, and a real face may go on reacting."}, {"member": "Cu(hfac)(cod)", "note": "No temperature can be given in rev-vdW-DF2, r²SCAN+rVV10, optB88-vdW and RPBE. As the precursor lands, a ligand already lets go of much of its hold on the metal, so its binding includes that, and its first barriers aren't those of the whole molecule. Whether a search finds such a form is partly chance, and can make similar precursors' binding differ by over 2 eV. The precursor's carbon has no sink in the model's main runs, so any that stays shuts the face, and limits the growth by assumption. A lack of deposition by the precursor alone, or a window's upper end, is therefore no sign that it's stable. In the other limit, if its carbon can also become graphite with no barrier, which may be too easy, the precursor alone still stops up to 650 °C in rev-vdW-DF2. Other residues, or fragments that don't reach bare C, can still shut the face, so that is no sign of stability either. In r²SCAN+rVV10 the equations couldn't be integrated at some temperatures up to 400 °C, which count as giving no growth. Near or below the simulated amounts of F* and O*, DFT's layers rebuild the face or react, so their saturation is unsure, and a real face may go on reacting."}, {"member": "Cu(hfac)(vtms)", "note": "No temperature can be given in rev-vdW-DF2, r²SCAN+rVV10, optB88-vdW and RPBE. As the precursor lands, a ligand already lets go of much of its hold on the metal, so its binding includes that, and its first barriers aren't those of the whole molecule. Whether a search finds such a form is partly chance, and can make similar precursors' binding differ by over 2 eV. The precursor's carbon has no sink in the model's main runs, so any that stays shuts the face, and limits the growth by assumption. A lack of deposition by the precursor alone, or a window's upper end, is therefore no sign that it's stable. In the other limit, if its carbon can also become graphite with no barrier, which may be too easy, the precursor alone still stops up to 650 °C in rev-vdW-DF2. Other residues, or fragments that don't reach bare C, can still shut the face, so that is no sign of stability either. In r²SCAN+rVV10 the equations couldn't be integrated at some temperatures up to 400 °C, which count as giving no growth. Near or below the simulated amounts of F* and O*, DFT's layers rebuild the face or react, so their saturation is unsure, and a real face may go on reacting."}, {"member": "Cu(hfac)2", "note": "No temperature can be given in rev-vdW-DF2, r²SCAN+rVV10, optB88-vdW and RPBE. As the precursor lands, a ligand already lets go of much of its hold on the metal, so its binding includes that, and its first barriers aren't those of the whole molecule. Whether a search finds such a form is partly chance, and can make similar precursors' binding differ by over 2 eV. The precursor's carbon has no sink in the model's main runs, so any that stays shuts the face, and limits the growth by assumption. A lack of deposition by the precursor alone, or a window's upper end, is therefore no sign that it's stable. In the other limit, if its carbon can also become graphite with no barrier, which may be too easy, the precursor alone still stops up to 650 °C in rev-vdW-DF2. Other residues, or fragments that don't reach bare C, can still shut the face, so that is no sign of stability either. In r²SCAN+rVV10 the equations couldn't be integrated at some temperatures up to 400 °C, which count as giving no growth. Near or below the simulated amounts of F* and O*, DFT's layers rebuild the face or react, so their saturation is unsure, and a real face may go on reacting."}, {"member": "[Cu(Me-amd)]2", "note": "With shared crowding, 523 K. Any metal from the precursor by itself grows at this compound face's rates, though it would soon cover the face, so such growth may be false. As the precursor lands, a ligand already lets go of much of its hold on the metal, so its binding includes that, and its first barriers aren't those of the whole molecule. Whether a search finds such a form is partly chance, and can make similar precursors' binding differ by over 2 eV. The precursor's carbon has no sink in the model's main runs, so any that stays shuts the face, and limits the growth by assumption. A lack of deposition by the precursor alone, or a window's upper end, is therefore no sign that it's stable. In the other limit, if its carbon can also become graphite with no barrier, which may be too easy, the precursor alone first goes on depositing at 400 °C in rev-vdW-DF2. Only bare C atoms and chains become graphite, so any other fragments can jam the face, and delay that by over 100 K. Near or below the simulated amounts of Cu*, Me-amd*, C* and N*, DFT's layers rebuild the face or react, so their saturation is unsure, and a real face may go on reacting.", "rev-vdW-DF2": 673.0, "r²SCAN+rVV10": 723.0, "optB88-vdW": 423.0, "RPBE": 523.0}, {"member": "[Cu(iPr-amd)]2", "note": "With shared crowding, 698 K. Any metal from the precursor by itself grows at this compound face's rates, though it would soon cover the face, so such growth may be false. As the precursor lands, a ligand already lets go of much of its hold on the metal, so its binding includes that, and its first barriers aren't those of the whole molecule. Whether a search finds such a form is partly chance, and can make similar precursors' binding differ by over 2 eV. The precursor's carbon has no sink in the model's main runs, so any that stays shuts the face, and limits the growth by assumption. A lack of deposition by the precursor alone, or a window's upper end, is therefore no sign that it's stable. In the other limit, if its carbon can also become graphite with no barrier, which may be too easy, the precursor alone first goes on depositing at 400 °C in rev-vdW-DF2. Only bare C atoms and chains become graphite, so any other fragments can jam the face, and delay that by over 100 K. Near or below the simulated amounts of Cu*, iPr-amd*, C* and N*, DFT's layers rebuild the face or react, so their saturation is unsure, and a real face may go on reacting.", "rev-vdW-DF2": 673.0, "r²SCAN+rVV10": 498.0, "optB88-vdW": 723.0, "RPBE": 523.0}], "agreement": {"margin": 25.0, "all methods but RPBE": {"on_each_member's_sign": {"agree": 3, "disagree": 0}, "on_each_pair's_order": {"agree": 0, "disagree": 3}}, "all methods": {"on_each_member's_sign": {"agree": 3, "disagree": 0}, "on_each_pair's_order": {"agree": 0, "disagree": 3}}, "r²SCAN+rVV10 against rev-vdW-DF2": {"on_each_member's_sign": {"agree": 3, "disagree": 0}, "on_each_pair's_order": {"agree": 1, "disagree": 1, "too_close_to_tell": 1}, "mean_difference": -25.0, "mean_absolute_difference_as_percent_of_the_mean_size": 14.0, "mean_absolute_difference_in_changes_between_members_as_percent_of_their_mean_size": 450.0}, "optB88-vdW against rev-vdW-DF2": {"on_each_member's_sign": {"agree": 3, "disagree": 0}, "on_each_pair's_order": {"agree": 1, "disagree": 1, "too_close_to_tell": 1}, "mean_difference": -75.0, "mean_absolute_difference_as_percent_of_the_mean_size": 16.5, "mean_absolute_difference_in_changes_between_members_as_percent_of_their_mean_size": 600.0}, "RPBE against rev-vdW-DF2": {"on_each_member's_sign": {"agree": 3, "disagree": 0}, "on_each_pair's_order": {"agree": 0, "disagree": 2, "too_close_to_tell": 1}, "mean_difference": -91.7, "mean_absolute_difference_as_percent_of_the_mean_size": 16.5, "mean_absolute_difference_in_changes_between_members_as_percent_of_their_mean_size": 350.0}}}, {"quantity": "the width of the film's window of self-limited growth up to 400 °C, in K (25 for each temperature in it)", "methods_and_checks": ["Our own mean-field simulations of thermal ALD on one face of the film, every 25 °C from 50 to 650 °C, with rate constants from plane-wave DFT: rev-vdW-DF2's structures and vibrations, and each functional's single points. Doses are 10 Pa of the precursor for 2 s and 100 Pa of each co-reactant for 10 s. optB88-vdW is close kin to rev-vdW-DF2, and RPBE has no dispersion, which can give a molecule a false barrier to landing. The model has only the film's own surface and buries free carbon only where a quantity says so, so it can miss the decomposition that ends a real window. It assumes that by-products never return, so that an uphill cycle can run, that a dose of Si or B limits itself, and that just one layer of a compound film can react in a cycle, and mixes freely. It also assumes that H and a co-reactant's own species don't crowd the precursor's, though in DFT's layers they do. Many windows rest on that, so a note gives rev-vdW-DF2's value with shared crowding where it differs. Each cycle has its own list of steps, whose choice can change a carbon-bearing precursor's growth hundreds of times, and decide whether there is any. A full layer can jam, since a step's products need their whole size in it, which can give a false lack of growth. Growth can be very sensitive to those sizes: making one residue 7% smaller cut one cycle's a hundredfold, and giving fragments that differ only in H their own sizes, in place of one, moved some onsets by over 200 K, in several functionals alike. Growth counts as the film's where it's near its composition, the precursor doesn't go on depositing with its residues, and no one foreign solid stays favoured, with over one atom a nm² of its foreign elements on the face, through all the doses (in unlimited growth, the precursor's) of the last cycle, or of most of the last ones where they swing. One usually is after some dose, so a real film may be impure. Growth doesn't count as self-limited where a longer dose of the precursor, or of a co-reactant with Al or Zn, was found to raise the deposit steeply, to several layers. All four functionals put every checked deposition from a halide, a carbonyl or RuO4 too far uphill, by about half of its enthalpy's mean size, so a lack of growth, or etching, may be false even where they agree. This model missed our pass mark against published processes (70% of each outcome right, and temperatures within 50 K, better than guessing their median and 75% in order). So did an earlier version, whose cases guided its changes. It ran at its own doses, on flat faces, and is fitted to no case, but wasn't built blind to any. Growth counted, self-limited or not, at any temperature that the paper tried, unless one foreign solid stayed favoured. The figures are rev-vdW-DF2's. Its new cases are too few for a pass. Of 6 processes that grew the metal, it grew it in 3, but all of those are just old cases with one more dose. In 6 that grew an oxide or a nitride, it grew no metal, but nothing else either. For 7 precursors, its temperatures of decomposition were a mean 219 K from the published ones (42% of the absolute temperature; +162 K with its sign), or 120 K (23%; +40 K) if their carbon can become graphite, against 85 K for guessing their median. Many of the published ones are only upper bounds, and one is disputed. On the old cases, which are no test of the changes, it grew the metal in 19 of the 24 that did (RPBE in 4, and rev-vdW-DF2 in 2 if every adsorbate crowds every other), and wrongly in 3 of the 11 that didn't. It was off by 78 K (16%; +58 K) in 18 lowest reported temperatures of growth, against 47 K for guessing, and by 267 K (50%; +255 K) in 8 of decomposition, or 126 K (24%; +37 K) with graphite, against 86 K. Temperatures outside 50 to 650 °C count as those ends, and without graphite 9 of the 15 precursors didn't decompose below 650 °C. Most of the processes that grew the metal burn the ligands of Ru, Rh or Ir, and none confirms the model's growth from a chloride, or of a silicide or an aluminide. The model also missed our pass mark on published processes for Co, Cu, Ni, Pt, W and four nitrides, with no silicide or aluminide among them. They were listed beforehand, but the model was then changed after runs on closely related cycles, and a few weren't calculated. In rev-vdW-DF2 it grew the metal in 13 of 15 that did (7 if every adsorbate crowds every other, and 4 in RPBE), though two of those were only a Cu precursor's own decomposition. The count stayed at 13 until more of nitrogen's steps were added, which made it 14, but that came after these results had been seen, so the gain is no test. It grew the metal in just 2 of 12 more that had been set aside as poorer tests. It grew a conducting nitride in 2 of 10 that did, and only from 450 °C. Of 28 that gave an oxide, another nitride or nothing, it wrongly grew the conductor in 11 (4 with that crowding), and nothing in 14. With O₂ or O₃ as the only co-reactant, all 12 processes of Co, Cu, Ni and W really gave oxides, but it gave the metal in 7. It was off by a mean 122 K (23% of the absolute temperature; +89 K with its sign) in 11 lowest reported temperatures of growth, most of all on the nitrides, against 79 K for guessing their median. In 11 temperatures of decomposition, many only bounds and none on Cu or Ni, it was off by 264 K (51%; +264 K), or 135 K (26%; +84 K) with graphite, against 66 K. Those figures count as 650 °C the 2 that didn't grow below that, and the 7 that didn't decompose (1 with graphite)."], "members": [{"member": "Cu(P(CH3)3)(acac)", "note": "Any metal from the precursor by itself grows at this compound face's rates, though it would soon cover the face, so such growth may be false. As the precursor lands, a ligand already lets go of much of its hold on the metal, so its binding includes that, and its first barriers aren't those of the whole molecule. Whether a search finds such a form is partly chance, and can make similar precursors' binding differ by over 2 eV. The precursor's carbon has no sink in the model's main runs, so any that stays shuts the face, and limits the growth by assumption. A lack of deposition by the precursor alone, or a window's upper end, is therefore no sign that it's stable. In the other limit, if its carbon can also become graphite with no barrier, which may be too easy, the precursor alone still stops up to 650 °C in rev-vdW-DF2. Other residues, or fragments that don't reach bare C, can still shut the face, so that is no sign of stability either. Near or below the simulated amounts of O*, DFT's layers rebuild the face or react, so their saturation is unsure, and a real face may go on reacting.", "rev-vdW-DF2": 0.0, "r²SCAN+rVV10": 0.0, "optB88-vdW": 0.0, "RPBE": 0.0}, {"member": "Cu(P(CH3)3)Cp", "note": "As the precursor lands, a ligand already lets go of much of its hold on the metal, so its binding includes that, and its first barriers aren't those of the whole molecule. Whether a search finds such a form is partly chance, and can make similar precursors' binding differ by over 2 eV. The precursor's carbon has no sink in the model's main runs, so any that stays shuts the face, and limits the growth by assumption. A lack of deposition by the precursor alone, or a window's upper end, is therefore no sign that it's stable. In the other limit, if its carbon can also become graphite with no barrier, which may be too easy, the precursor alone first goes on depositing at 350 °C in rev-vdW-DF2. Only bare C atoms and chains become graphite, so any other fragments can jam the face, and delay that by over 100 K. In rev-vdW-DF2 at 50 to 400 °C a dose converts or removes nearly all of the main solid in the one layer within reach, so with a deeper reach it might go on. Near or below the simulated amounts of Cu*, DFT's layers rebuild the face or react, so their saturation is unsure, and a real face may go on reacting.", "rev-vdW-DF2": 0.0, "r²SCAN+rVV10": 0.0, "optB88-vdW": 0.0, "RPBE": 0.0}, {"member": "Cu(acac)2", "note": "Any metal from the precursor by itself grows at this compound face's rates, though it would soon cover the face, so such growth may be false. As the precursor lands, a ligand already lets go of much of its hold on the metal, so its binding includes that, and its first barriers aren't those of the whole molecule. Whether a search finds such a form is partly chance, and can make similar precursors' binding differ by over 2 eV. The precursor's carbon has no sink in the model's main runs, so any that stays shuts the face, and limits the growth by assumption. A lack of deposition by the precursor alone, or a window's upper end, is therefore no sign that it's stable. In the other limit, if its carbon can also become graphite with no barrier, which may be too easy, the precursor alone still stops up to 650 °C in rev-vdW-DF2. Other residues, or fragments that don't reach bare C, can still shut the face, so that is no sign of stability either. Near or below the simulated amounts of O*, DFT's layers rebuild the face or react, so their saturation is unsure, and a real face may go on reacting.", "rev-vdW-DF2": 0.0, "r²SCAN+rVV10": 0.0, "optB88-vdW": 0.0, "RPBE": 0.0}, {"member": "Cu(dmap)2", "note": "As the precursor lands, a ligand already lets go of much of its hold on the metal, so its binding includes that, and its first barriers aren't those of the whole molecule. Whether a search finds such a form is partly chance, and can make similar precursors' binding differ by over 2 eV. The precursor's carbon has no sink in the model's main runs, so any that stays shuts the face, and limits the growth by assumption. A lack of deposition by the precursor alone, or a window's upper end, is therefore no sign that it's stable. In the other limit, if its carbon can also become graphite with no barrier, which may be too easy, the precursor alone still stops up to 650 °C in rev-vdW-DF2. Other residues, or fragments that don't reach bare C, can still shut the face, so that is no sign of stability either. No calculated solid limits how fast AlH3 can leave, so that volatility is assumed. At 125 to 150 °C in rev-vdW-DF2; 175 °C in optB88-vdW; 50 °C in RPBE the cycles don't settle, but swing, and their mean is given. Such swings need the model's uniform layer, and may not be real. Near or below the simulated amounts of Cu*, dmap* and O*, DFT's layers rebuild the face or react, so their saturation is unsure, and a real face may go on reacting.", "rev-vdW-DF2": 0.0, "r²SCAN+rVV10": 0.0, "optB88-vdW": 0.0, "RPBE": 0.0}, {"member": "Cu(hfac)(cod)", "note": "As the precursor lands, a ligand already lets go of much of its hold on the metal, so its binding includes that, and its first barriers aren't those of the whole molecule. Whether a search finds such a form is partly chance, and can make similar precursors' binding differ by over 2 eV. The precursor's carbon has no sink in the model's main runs, so any that stays shuts the face, and limits the growth by assumption. A lack of deposition by the precursor alone, or a window's upper end, is therefore no sign that it's stable. In the other limit, if its carbon can also become graphite with no barrier, which may be too easy, the precursor alone still stops up to 650 °C in rev-vdW-DF2. Other residues, or fragments that don't reach bare C, can still shut the face, so that is no sign of stability either. No calculated solid limits how fast AlH3 can leave, so that volatility is assumed. In r²SCAN+rVV10 the equations couldn't be integrated at some temperatures up to 400 °C, which count as giving no growth. Near or below the simulated amounts of F* and O*, DFT's layers rebuild the face or react, so their saturation is unsure, and a real face may go on reacting.", "rev-vdW-DF2": 0.0, "r²SCAN+rVV10": 0.0, "optB88-vdW": 0.0, "RPBE": 0.0}, {"member": "Cu(hfac)(vtms)", "note": "As the precursor lands, a ligand already lets go of much of its hold on the metal, so its binding includes that, and its first barriers aren't those of the whole molecule. Whether a search finds such a form is partly chance, and can make similar precursors' binding differ by over 2 eV. The precursor's carbon has no sink in the model's main runs, so any that stays shuts the face, and limits the growth by assumption. A lack of deposition by the precursor alone, or a window's upper end, is therefore no sign that it's stable. In the other limit, if its carbon can also become graphite with no barrier, which may be too easy, the precursor alone still stops up to 650 °C in rev-vdW-DF2. Other residues, or fragments that don't reach bare C, can still shut the face, so that is no sign of stability either. No calculated solid limits how fast AlH3 can leave, so that volatility is assumed. In r²SCAN+rVV10 the equations couldn't be integrated at some temperatures up to 400 °C, which count as giving no growth. Near or below the simulated amounts of F* and O*, DFT's layers rebuild the face or react, so their saturation is unsure, and a real face may go on reacting.", "rev-vdW-DF2": 0.0, "r²SCAN+rVV10": 0.0, "optB88-vdW": 0.0, "RPBE": 0.0}, {"member": "Cu(hfac)2", "note": "As the precursor lands, a ligand already lets go of much of its hold on the metal, so its binding includes that, and its first barriers aren't those of the whole molecule. Whether a search finds such a form is partly chance, and can make similar precursors' binding differ by over 2 eV. The precursor's carbon has no sink in the model's main runs, so any that stays shuts the face, and limits the growth by assumption. A lack of deposition by the precursor alone, or a window's upper end, is therefore no sign that it's stable. In the other limit, if its carbon can also become graphite with no barrier, which may be too easy, the precursor alone still stops up to 650 °C in rev-vdW-DF2. Other residues, or fragments that don't reach bare C, can still shut the face, so that is no sign of stability either. In r²SCAN+rVV10 the equations couldn't be integrated at some temperatures up to 400 °C, which count as giving no growth. Near or below the simulated amounts of F* and O*, DFT's layers rebuild the face or react, so their saturation is unsure, and a real face may go on reacting.", "rev-vdW-DF2": 0.0, "r²SCAN+rVV10": 0.0, "optB88-vdW": 0.0, "RPBE": 0.0}, {"member": "[Cu(Me-amd)]2", "note": "Any metal from the precursor by itself grows at this compound face's rates, though it would soon cover the face, so such growth may be false. As the precursor lands, a ligand already lets go of much of its hold on the metal, so its binding includes that, and its first barriers aren't those of the whole molecule. Whether a search finds such a form is partly chance, and can make similar precursors' binding differ by over 2 eV. The precursor's carbon has no sink in the model's main runs, so any that stays shuts the face, and limits the growth by assumption. A lack of deposition by the precursor alone, or a window's upper end, is therefore no sign that it's stable. In the other limit, if its carbon can also become graphite with no barrier, which may be too easy, the precursor alone first goes on depositing at 400 °C in rev-vdW-DF2. Only bare C atoms and chains become graphite, so any other fragments can jam the face, and delay that by over 100 K. At 375 to 400 °C in RPBE the cycles don't settle, but swing, and their mean is given. Such swings need the model's uniform layer, and may not be real. In rev-vdW-DF2 at 50 to 125 and 275 to 400 °C a dose converts or removes nearly all of the main solid in the one layer within reach, so with a deeper reach it might go on. Near or below the simulated amounts of Cu*, Me-amd*, C* and N*, DFT's layers rebuild the face or react, so their saturation is unsure, and a real face may go on reacting.", "rev-vdW-DF2": 0.0, "r²SCAN+rVV10": 0.0, "optB88-vdW": 0.0, "RPBE": 0.0}, {"member": "[Cu(iPr-amd)]2", "note": "Any metal from the precursor by itself grows at this compound face's rates, though it would soon cover the face, so such growth may be false. As the precursor lands, a ligand already lets go of much of its hold on the metal, so its binding includes that, and its first barriers aren't those of the whole molecule. Whether a search finds such a form is partly chance, and can make similar precursors' binding differ by over 2 eV. The precursor's carbon has no sink in the model's main runs, so any that stays shuts the face, and limits the growth by assumption. A lack of deposition by the precursor alone, or a window's upper end, is therefore no sign that it's stable. In the other limit, if its carbon can also become graphite with no barrier, which may be too easy, the precursor alone first goes on depositing at 400 °C in rev-vdW-DF2. Only bare C atoms and chains become graphite, so any other fragments can jam the face, and delay that by over 100 K. In rev-vdW-DF2 at 50 to 300 and 400 °C a dose converts or removes nearly all of the main solid in the one layer within reach, so with a deeper reach it might go on. Near or below the simulated amounts of Cu*, iPr-amd*, C* and N*, DFT's layers rebuild the face or react, so their saturation is unsure, and a real face may go on reacting.", "rev-vdW-DF2": 0.0, "r²SCAN+rVV10": 0.0, "optB88-vdW": 0.0, "RPBE": 0.0}, {"member": "[CuCl]3", "note": "For this halide the functionals may err downhill. rev-vdW-DF2's enthalpy of 1/4 [CuCl]4(g) → Cu(s) + 1/2 Cl2(g) at 25 °C is 0.72 eV, 28% under ωB97M-V's 1.00 (which uses the metal's measured sublimation), and optB88-vdW's is near it. So their growth, above all by the precursor alone, may be false or begin too cold. Any metal from the precursor by itself grows at this compound face's rates, though it would soon cover the face, so such growth may be false. No calculated solid limits how fast AlHCl2 can leave, so that volatility is assumed. AlCl3 leaves as fast as its vapour pressure in the model allows at 50 °C in rev-vdW-DF2; 50 to 100 °C in r²SCAN+rVV10; 50 to 100 °C in optB88-vdW. That rate is an upper bound, and the pressure can be several powers of ten off, so any etching, onset or end of growth there is unsure. In rev-vdW-DF2 CuCl's dose is over 10,000 times its vapour pressure at 50 °C, so it would probably just condense there. The model doesn't let it, so any growth there may be false. In rev-vdW-DF2 at 50 to 400 °C a dose converts or removes nearly all of the main solid in the one layer within reach, so with a deeper reach it might go on. Near or below the simulated amounts of Cu* and Cl*, DFT's layers rebuild the face or react, so their saturation is unsure, and a real face may go on reacting.", "rev-vdW-DF2": 0.0, "r²SCAN+rVV10": 0.0, "optB88-vdW": 0.0, "RPBE": 0.0}, {"member": "[CuI]3", "note": "For this halide the functionals may err downhill. rev-vdW-DF2's enthalpy of 1/4 [CuI]4(g) → Cu(s) + 1/2 I2(g) at 25 °C is 0.16 eV, 62% under ωB97M-V's 0.42 (which uses the metal's measured sublimation), and optB88-vdW's is near it. So their growth, above all by the precursor alone, may be false or begin too cold. Any metal from the precursor by itself grows at this compound face's rates, though it would soon cover the face, so such growth may be false. No calculated solid limits how fast AlHI2 can leave, so that volatility is assumed. AlI3 leaves as fast as its vapour pressure in the model allows at 50 °C in r²SCAN+rVV10; 50 to 100 °C in optB88-vdW. That rate is an upper bound, and the pressure can be several powers of ten off, so any etching, onset or end of growth there is unsure. In rev-vdW-DF2 CuI's dose is over 10,000 times its vapour pressure at 50 to 175 °C, so it would probably just condense there. The model doesn't let it, so any growth there may be false. In rev-vdW-DF2 at 50 to 175 °C a dose converts or removes nearly all of the main solid in the one layer within reach, so with a deeper reach it might go on. Near or below the simulated amounts of Cu* and I*, DFT's layers rebuild the face or react, so their saturation is unsure, and a real face may go on reacting.", "rev-vdW-DF2": 0.0, "r²SCAN+rVV10": 0.0, "optB88-vdW": 0.0, "RPBE": 0.0}], "agreement": {"margin": 25.0, "all methods but RPBE": {"on_each_member's_sign": {"agree": 0, "disagree": 0, "too_close_to_tell": 11}, "on_each_pair's_order": {"agree": 0, "disagree": 0, "too_close_to_tell": 55}}, "all methods": {"on_each_member's_sign": {"agree": 0, "disagree": 0, "too_close_to_tell": 11}, "on_each_pair's_order": {"agree": 0, "disagree": 0, "too_close_to_tell": 55}}, "r²SCAN+rVV10 against rev-vdW-DF2": {"on_each_member's_sign": {"agree": 0, "disagree": 0, "too_close_to_tell": 11}, "on_each_pair's_order": {"agree": 0, "disagree": 0, "too_close_to_tell": 55}, "mean_difference": 0.0, "mean_absolute_difference_as_percent_of_the_mean_size": null, "mean_absolute_difference_in_changes_between_members_as_percent_of_their_mean_size": null}, "optB88-vdW against rev-vdW-DF2": {"on_each_member's_sign": {"agree": 0, "disagree": 0, "too_close_to_tell": 11}, "on_each_pair's_order": {"agree": 0, "disagree": 0, "too_close_to_tell": 55}, "mean_difference": 0.0, "mean_absolute_difference_as_percent_of_the_mean_size": null, "mean_absolute_difference_in_changes_between_members_as_percent_of_their_mean_size": null}, "RPBE against rev-vdW-DF2": {"on_each_member's_sign": {"agree": 0, "disagree": 0, "too_close_to_tell": 11}, "on_each_pair's_order": {"agree": 0, "disagree": 0, "too_close_to_tell": 55}, "mean_difference": 0.0, "mean_absolute_difference_as_percent_of_the_mean_size": null, "mean_absolute_difference_in_changes_between_members_as_percent_of_their_mean_size": null}}}]}